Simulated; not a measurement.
{"formula": "Y3Ga5SnO14", "space_group": "P321", "property": "elastic stiffness", "method": {"name": "r²SCAN, from the stresses under strains of about 1% with the atoms relaxed, at 0 K", "program": "dft", "known_error": "In our tests of r²SCAN on semiconductors and insulators without moments, the bulk modulus was typically 6% from the measured one (167 crystals), and the shear modulus 4%, mostly too high (57)."}, "notes": ["The constants are the independent ones, in Voigt's notation, with x along a and y in the plane of a and b.", "The first three moduli are a polycrystal's, as Hill's means of Reuss's and Voigt's bounds, and they give the sound speeds and the Debye temperature. The hydrostatic bulk modulus is a single crystal's, in the limit of zero pressure. The minimum conductivity is Cahill's estimate of what vibrations alone would carry in the same solid fully disordered, at high temperature, and isn't the crystal's.", "An elastically stable crystal can still have unstable vibrations.", "The values leave out spin–orbit coupling.", "The remaining notes are on the crystal's structure and ground state.", "The gap in r²SCAN is typically 20 to 30% too narrow, by our tests."], "structure": {"cell": {"a": 7.997, "c": 5.099}, "sites": [["Y", "3e", 0.4266, 0, 0], ["Ga", "2d", "1/3", "2/3", 0.4647], ["Ga", "3f", 0.7554, 0, 0.5], ["Sn", "1a", 0, 0, 0], ["O", "2d", "1/3", "2/3", 0.8188], ["O", "6g", 0.0721, 0.2303, 0.7535], ["O", "6g", 0.1334, 0.6714, 0.2889]], "relaxed_in": "r²SCAN", "starting_structure": "a guess, made by putting other elements into another crystal's structure, and relaxing or resizing it with learned potentials"}, "values": {"bulk_modulus_GPa": 148, "shear_modulus_GPa": 35.3, "young_modulus_GPa": 98.0, "poisson_ratio": 0.39, "elastically_stable": true, "elastic_constants_GPa": {"C11": 187, "C12": 122, "C13": 106, "C33": 312, "C44": 24.3, "C14": -5.9}, "density_g_per_cm3": 5.63, "hydrostatic_bulk_modulus_GPa": 145, "bulk_modulus_bounds_GPa": [145, 150], "shear_modulus_bounds_GPa": [30.7, 39.8], "universal_anisotropy_index": 1.5, "bulk_over_shear_modulus": 4.19, "young_moduli_along_x_y_z_GPa": [98.7, 98.7, 240], "linear_compressibilities_along_x_y_z_per_TPa": [2.78, 2.78, 1.32], "longitudinal_sound_speed_km_per_s": 5.88, "transverse_sound_speed_km_per_s": 2.5, "mean_sound_speed_km_per_s": 2.83, "debye_temperature_K": 365, "minimum_lattice_thermal_conductivity_W_per_m_K": 1.1}, "ground_state": {"method": "r²SCAN", "program": "dft", "energy_above_hull_meV_per_atom": 64, "magnetic_order": "none"}, "run_times": {"this_property": ["r²SCAN relaxation in a fixed cell for the elastic constants, 5 runs (23 atoms, 72 k-points): from 17 s (3 steps) to 76 s (6 steps) on 16 vCPUs, summing to 3.6 min."]}}